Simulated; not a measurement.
{"material": "I4/mmm Ca₂ZnN₂(001) on I4/mmm KrF₂(101)", "family": "junctions of semiconductors and insulators", "design": {"substrate": "KrF2", "film": "Ca2ZnN2", "fit": 1}, "method": "Our DFT code. r²SCAN+rVV10 with PAW at 480 eV and a dipole correction, on two stoichiometric slabs that meet at one interface, in vacuum. A metal's slab is about 12 Å thick, and another's about 18 to 22 Å, or less in the densest crystals. The learned potential PET-MAD, with D3, thins the strained film, relaxes each slab's far face, and searches the placings of a few stored endings. It moves a magnetic metal, and some other magnets, only as a whole, and those thin as a usual metal does. For up to three pairs of endings, DFT then relaxes up to 6 Å on each side of the interface, with the rest of the film rigid, and the same atoms of each slab alone. The values are those of the pair with the highest work of separation less the cost of its two cuts, which is the potential's less what the bare slabs gain in DFT. Band edges are the unstrained bulk crystals' in HSE06, plus spin–orbit shifts from r²SCAN in VASP where an element is as heavy as Cu (in a magnet, only with Se, Br, Te or I). They are lined up by the atoms' potentials in each slab's middle, and followed to the interface along any field there. Where a metal's carriers enter r²SCAN's own bands, they are read just behind the relaxed atoms. The crystals were relaxed once beforehand in VASP's r²SCAN+rVV10, and PET-MAD ranked their faces.", "check_against_measurements": {"summary": "The valence offsets were compared with published measurements on 103 pairs, whatever face was measured, and the conduction offsets on 40, many of them derived from measured gaps. They were 0.91 and 0.93 eV off (root mean square). Half of the valence offsets were within 0.38 eV, but 19 missed by over 1 eV, and the worst by 3.9 eV. Sorted afterwards, those with a face that is said to be made neutral by a partly filled plane, or with a warning of a field, did no better than predicting no change, and those with a gap of over 6 eV were about 1.2 eV off. The work and the dipole are unchecked. About a fifth of the library was added after this comparison: most of its magnets, ordered alloys and semimetals, every crystal of over 24 atoms, and those with Pr, Nd or a noble gas.", "properties": {"valence offset": {"bar": "missed, with a mean error in a change of 0.92 eV, against a bar of 0.35 and 1.76 for predicting no change", "least_change_taken_as_resolved": "0.95 eV"}, "conduction offset": {"bar": "missed, with a mean error in a change of 0.70 eV, against a bar of 0.35 and 1.42 for predicting no change", "least_change_taken_as_resolved": "0.95 eV"}}}, "known_limit": "Our DFT code often warns that a k-mesh, which is shifted off Γ, lacks the crystal's symmetry. For 107 bulk crystals with that warning, the HSE06 gaps were within 0.1 eV of VASP's. Its effect on the slabs is untested.", "no_result": "In the learned potential PET-MAD the two crystals' atoms mix at once, so the search found no abrupt interface.", "run_times": ["r²SCAN+rVV10 potentials and edges of a bulk crystal in our DFT code, 2 runs (3 to 5 atoms): 4 to 7 s each on 16 vCPUs (AMD EPYC, Intel Xeon).", "HSE06 band edges of a bulk crystal in our DFT code, 2 runs (3 to 5 atoms): 5 to 6 s each on 16 vCPUs (AMD EPYC)."]}